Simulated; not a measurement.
{"material": "I-42d CdSnAs₂(100) on I4/m Ga₂Te₅(121)", "family": "junctions of semiconductors and insulators", "design": {"substrate": "Ga2Te5", "film": "CdSnAs2", "fit": 1}, "method": "One abrupt interface between two stoichiometric slabs in vacuum, at 0 K, with the film strained to the substrate. Indices are on the axes of each space group's standard setting. Each crystal was relaxed beforehand in r²SCAN+rVV10 in VASP. The learned potential PET-MAD ranked its faces and endings, and with D3 chose the arrangement, and but for magnetic metals and some other magnets set the film's thinning and inner displacements and each slab's far face, which DFT holds as they are. r²SCAN+rVV10 in our DFT code (PAW, 480 eV, dipole correction) relaxed up to 6 Å on each side of the interface, and the same atoms of each slab alone, for up to three pairs of endings. The values are those of the pair with the highest work of separation less the cost of its two cuts, which is the potential's less what the bare slabs gain in DFT. A further search with PET-MAD and D3 then tried the film's other turns and mirror images, with the endings that had ranked first. The best placing of each was relaxed in the same way. They're ranked against single points of the first search's leading pair on that build, whose relaxed bare substrate they use where they share it. Another orientation is ranked by its joined cell's energy, as far as that holds with and without the change in the bare film's. A lead of under 0.05 J/m² counts as a tie, or under 0.2 where a cell has rearranged. Band edges are those of the unstrained bulk crystals in HSE06, plus any spin–orbit shift, lined up by the atoms' potentials in each slab's middle, and followed to the interface along any field there. The spin–orbit shifts of Ga₂Te₅ and CdSnAs₂ are HSE06's own, on that build. They're how far the whole zone's edges move, against the mean potential, when the coupling is turned on.", "check_against_measurements": {"summary": "The valence offsets were compared with published measurements on 103 pairs, whatever face was measured, and the conduction offsets on 40, many of them derived from measured gaps. They were 0.91 and 0.93 eV off (root mean square). Half of the valence offsets were within 0.38 eV, but 19 missed by over 1 eV, and the worst by 3.9 eV. Sorted afterwards, those with a face that is said to be made neutral by a partly filled plane, or with a warning of a field, did no better than predicting no change, and those with a gap of over 6 eV were about 1.2 eV off. The work and the dipole are unchecked. About a fifth of the library was added after this comparison: most of its magnets, ordered alloys and semimetals, every crystal of over 24 atoms, and those with Pr, Nd or a noble gas.", "properties": {"valence offset": {"bar": "missed, with a mean error in a change of 0.92 eV, against a bar of 0.35 and 1.76 for predicting no change", "least_change_taken_as_resolved": "0.95 eV"}, "conduction offset": {"bar": "missed, with a mean error in a change of 0.70 eV, against a bar of 0.35 and 1.42 for predicting no change", "least_change_taken_as_resolved": "0.95 eV"}}}, "known_limit": "Our DFT code often warns that a k-mesh, which is shifted off Γ, lacks the crystal's symmetry. For 107 bulk crystals with that warning, the HSE06 gaps were within 0.1 eV of VASP's. Its effect on the slabs is untested.", "warnings": ["Nothing tests how far the two crystals would react in time, or whether this interface could be grown. Other faces, endings or oxygen contents can give very different values."], "caution": "Some of these results are doubtful; see the notes after them.", "substrate": {"formula": "Ga2Te5", "space_group": "I4/m", "lattice_lengths_A": [8.016, 8.016, 6.861], "face": "(121)", "cells_in_the_ending": 1, "outer_planes_before_relaxing": "Ga, Te at 0.3 Å, Te₃ at 0.8 Å, Te at 1.3 Å", "on_the_relaxed_bare_face": "each element's outermost atom lies at a depth of 0.0 Å for Te and 0.7 Å for Ga", "hse06_gap_eV": 1.44, "r2scan_rvv10_gap_without_spin_orbit_coupling_eV": 1.23, "spin_orbit_coupling_included": true, "bare_ionisation_energy_eV": 5.7, "bare_electron_affinity_eV": 4.26}, "film": {"formula": "CdSnAs2", "space_group": "I-42d", "lattice_lengths_A": [6.121, 6.121, 11.989], "face": "(100)", "cells_in_the_ending": 1, "outer_planes_before_relaxing": "As₂, Cd₂Sn₂ at 1.5 Å (the cut goes through a plane of As₄, and leaves it partly filled, with As₂)", "on_the_relaxed_bare_face": "each element's outermost atom lies at a depth of 0.0 Å for As, 1.6 Å for Sn and 1.8 Å for Cd", "note": "The lattice lengths are the unstrained crystal's, and the bare levels the strained film's.", "hse06_gap_eV": 0.18, "r2scan_rvv10_gap_without_spin_orbit_coupling_eV": 0.04, "spin_orbit_coupling_included": true, "bare_ionisation_energy_eV": null, "bare_electron_affinity_eV": null}, "fit": "2 cells of CdSnAs₂(100) on 2 of Ga₂Te₅(121), with [010] along [11-3], in 138.8 Å² and 226 atoms; the film is strained by −1.4% and −4.1% in the plane and +3.3% along its normal", "values": {"valence_offset_eV": 0.44, "conduction_offset_eV": -0.82, "work_of_separation_J_per_m2": 0.51, "shortest_distance_across_A": 2.41, "interface_dipole_eV": null, "alignment": "straddling (type I), with the lower conduction edge in CdSnAs₂ and the higher valence edge in CdSnAs₂"}, "standard_errors": {"work_of_separation_J_per_m2": 0.04, "valence_offset_eV": 0.05, "conduction_offset_eV": 0.05, "interface_dipole_eV": null, "shortest_distance_across_A": 0.01}, "definitions": {"valence_offset_eV": "The film's valence edge less the substrate's.", "conduction_offset_eV": "The film's conduction edge less the substrate's.", "work_of_separation_J_per_m2": "The energy to part the interface into two relaxed slabs, with the film still strained.", "shortest_distance_across_A": "The shortest distance between an atom of the substrate and one of the film.", "interface_dipole_eV": "How far joining raises the film's levels against the substrate's, from where a common vacuum level puts them.", "standard_errors": "Rough allowances for tied endings, a field in a slab, charge in r²SCAN's bands or a semimetal's gap on the k-mesh. They aren't statistical, and leave out the method's own error."}, "search": ["the learned potential PET-MAD, with D3's dispersion, relaxed 32 placings in its first search and 32 more in its further one, and has a work of separation of 0.55 J/m² for the reported placing", "Ga₂Te₅ ends, before relaxing and in one cell of its face, in Ga, Te at 0.3 Å, Te₃ at 0.8 Å, Te at 1.3 Å", "CdSnAs₂ ends, before relaxing and in one cell of its face, in As₂, Cd₂Sn₂ at 1.5 Å (the cut goes through a plane of As₄, and leaves it partly filled, with As₂)"], "other_endings": null, "bonding": "shortest distance across 2.41 Å (As–Ga, the film's atom first); contacts within 1.17 times their covalent radii and 0.7 Å of both atoms' shortest: As–Ga 1.4 per nm² at 2.41–2.43 Å, As–Te 2.9 per nm² at 2.62–2.94 Å, Sn–Ga 0.7 per nm² at 2.73 Å, Cd–Te 3.6 per nm² at 2.79–3.29 Å", "structure": {"cell_A": [[-5.329, 10.472, 0.0], [-7.922, -10.472, 0.0], [0.0, 0.0, 60.48]], "symbols": "Ga Te Te Te Te Te Ga Ga Te Te Te Te Te Ga Ga Te Te Te Te Te Ga Ga Te Te Te Te Te Ga Ga Te Te Te Te Te Ga Ga Te Te Te Te Te Ga Ga Te Te Te Te Te Ga Ga Te Te Te Te Te Ga Ga Te Te Te Te Te Ga Ga Te Te Te Te Te Ga Ga Te Te Te Te Te Ga Ga Te Te Te Te Te Ga Ga Te Te Te Te Te Ga Ga Te Te Te Te Te Ga As As Cd Cd Sn Sn As As As As Cd Cd Sn Sn As As As As Cd Cd Sn Sn As As As As Cd Cd Sn Sn As As As As Cd Cd Sn Sn As As As As Cd Cd Sn Sn As As As As Cd Cd Sn Sn As As As As Cd Cd Sn Sn As As As As Cd Cd Sn Sn As As As As Cd Cd Sn Sn As As As As Cd Cd Sn Sn As As As As Cd Cd Sn Sn As As As As Cd Cd Sn Sn As As As As Cd Cd Sn Sn As As As As Cd Cd Sn Sn As As As As Cd Cd Sn Sn As As", "substrate_atoms": 98, "positions_from_the_learned_potential_A": [[-8.05, -5.01, 7.58], [-10.44, -4.46, 6.87], [-3.81, 0.03, 7.3], [-0.94, 1.81, 7.62], [-5.25, 3.42, 7.43], [-5.69, 7.82, 7.96], [-9.64, -2.3, 8.11], [-4.53, 0.23, 9.77], [-0.58, 0.56, 10.09], [-8.65, -5.49, 10.52], [-4.85, 6.8, 10.68], [-10.28, -2.06, 10.73], [-3.79, 2.4, 11.11], [-7.68, -7.74, 11.43], [-9.46, -5.27, 13.02], [-4.15, 5.51, 13.32], [-12.2, -0.51, 13.69], [-3.07, 1.2, 13.82], [-8.5, -7.56, 13.94], [-8.62, -3.11, 14.31], [-11.23, -2.8, 14.61], [-13.01, -0.33, 16.2], [-9.0, -0.02, 16.5], [-2.5, 4.42, 16.86], [-7.92, -4.34, 16.99], [-4.13, 7.85, 17.12], [-5.55, 1.82, 17.49], [-1.54, 2.13, 17.79], [-3.31, 4.6, 19.38], [-5.92, 4.91, 19.68], [-7.35, -1.11, 20.04], [-4.85, 0.6, 20.17], [-2.35, 2.32, 20.3], [-10.4, -3.71, 20.66], [-5.09, 7.07, 20.96], [-8.14, -0.86, 22.58], [-10.77, -0.57, 22.91], [-4.29, 3.81, 22.96], [-9.62, -4.92, 23.25], [-7.21, -3.2, 23.46], [-0.72, 1.29, 23.79], [-3.32, 1.6, 23.95], [-4.99, 4.18, 25.43], [-8.98, -6.09, 26.23], [-9.15, -1.68, 26.41], [-7.8, 0.23, 27.91], [-4.49, 1.7, 26.33], [-3.97, 6.43, 26.24], [-9.48, -3.9, 27.78], [-6.76, 5.46, 7.58], [-3.81, -4.46, 6.87], [-10.44, 0.03, 7.3], [-7.57, 1.81, 7.62], [-6.55, -7.05, 7.43], [-6.99, -2.65, 7.96], [-3.02, -2.3, 8.11], [-11.16, 0.23, 9.77], [-7.21, 0.56, 10.09], [-7.35, 4.99, 10.52], [-6.14, -3.67, 10.68], [-3.65, -2.06, 10.73], [-10.42, 2.4, 11.11], [-6.39, 2.73, 11.43], [-8.16, 5.2, 13.02], [-5.44, -4.96, 13.32], [-5.57, -0.51, 13.69], [-9.7, 1.2, 13.82], [-7.2, 2.92, 13.94], [-7.33, 7.36, 14.31], [-4.61, -2.8, 14.61], [-6.39, -0.33, 16.2], [-2.37, -0.02, 16.5], [-9.12, 4.42, 16.86], [-6.63, 6.14, 16.99], [-5.42, -2.62, 17.12], [-6.85, -8.65, 17.49], [-8.16, 2.13, 17.79], [-4.61, -5.87, 19.38], [-7.22, -5.56, 19.68], [-6.05, 9.36, 20.04], [-11.47, 0.6, 20.17], [-8.98, 2.32, 20.3], [-3.77, -3.71, 20.66], [-6.39, -3.4, 20.96], [-1.57, -0.89, 22.5], [-4.17, -0.64, 22.86], [-5.61, -6.56, 23.59], [-8.49, 5.68, 23.35], [-5.96, 7.32, 23.44], [-7.33, 1.19, 23.94], [-9.89, 1.55, 24.27], [-6.38, -6.35, 26.15], [-7.55, 4.13, 25.96], [-2.69, -1.98, 26.46], [-0.25, -0.08, 26.32], [-11.03, 1.62, 26.75], [-5.43, -4.44, 27.73], [-6.07, 6.98, 27.67], [-8.39, -3.62, 53.61], [-6.05, -4.43, 53.47], [-9.7, -4.98, 51.8], [-6.51, 5.4, 51.52], [-7.55, 2.75, 51.95], [-8.59, -1.5, 51.94], [-9.45, 3.01, 50.21], [-2.98, -3.57, 50.44], [-10.68, -1.12, 50.4], [-4.09, 5.5, 50.47], [-8.75, 4.97, 48.72], [-7.39, -4.35, 48.8], [-11.38, -3.01, 48.81], [-4.75, 3.52, 48.84], [-5.43, 8.15, 47.27], [-9.38, -3.63, 47.23], [-6.75, 4.22, 47.23], [-5.4, -4.94, 47.18], [-10.05, -5.6, 45.63], [-6.07, 6.2, 45.63], [-7.39, 2.27, 45.64], [-8.73, -1.67, 45.64], [-9.4, 2.92, 44.11], [-2.76, -3.63, 44.06], [-10.71, -1.01, 44.06], [-4.1, 5.53, 44.02], [-8.76, 4.87, 42.47], [-7.37, -4.27, 42.47], [-11.35, -2.97, 42.47], [-4.77, 3.56, 42.47], [-5.43, 8.15, 40.95], [-9.38, -3.63, 40.9], [-6.75, 4.22, 40.9], [-5.4, -4.94, 40.85], [-10.05, -5.6, 39.31], [-6.07, 6.2, 39.31], [-7.39, 2.27, 39.31], [-8.73, -1.67, 39.31], [-9.4, 2.92, 37.79], [-2.76, -3.63, 37.74], [-10.71, -1.01, 37.74], [-4.1, 5.53, 37.69], [-8.76, 4.87, 36.15], [-7.37, -4.27, 36.15], [-11.35, -2.97, 36.15], [-4.77, 3.56, 36.15], [-5.43, 8.15, 34.63], [-9.38, -3.63, 34.58], [-6.75, 4.22, 34.58], [-5.4, -4.94, 34.53], [-10.03, -5.62, 32.99], [-6.05, 6.17, 33.01], [-7.49, 2.3, 32.95], [-8.66, -1.68, 33.0], [-9.53, 2.93, 31.37], [-8.08, 6.79, 31.44], [-10.61, -1.08, 31.42], [-4.12, 5.38, 31.37], [-9.13, 4.98, 29.78], [-9.83, 0.82, 29.75], [-11.05, -3.18, 29.92], [-1.84, -1.47, 30.43], [-5.07, 8.79, 28.89], [-6.84, 4.77, 28.42], [-11.05, 1.62, 53.61], [-8.71, 0.81, 53.47], [-12.36, 0.26, 51.8], [-3.85, 0.16, 51.52], [-4.89, -2.49, 51.95], [-5.92, -6.73, 51.94], [-6.79, -2.23, 50.21], [-5.65, 1.67, 50.44], [-8.02, -6.36, 50.4], [-1.42, 0.26, 50.47], [-6.08, -0.27, 48.72], [-10.06, 0.88, 48.8], [-8.72, -8.25, 48.81], [-2.08, -1.72, 48.84], [-2.77, 2.92, 47.27], [-6.72, -8.86, 47.23], [-4.08, -1.01, 47.23], [-8.06, 0.3, 47.18], [-12.72, -0.37, 45.63], [-3.41, 0.96, 45.63], [-4.73, -2.97, 45.64], [-6.07, -6.91, 45.64], [-6.73, -2.32, 44.11], [-5.42, 1.61, 44.06], [-8.04, -6.25, 44.06], [-1.44, 0.3, 44.02], [-6.09, -0.37, 42.47], [-10.03, 0.96, 42.47], [-8.69, -8.2, 42.47], [-2.11, -1.67, 42.47], [-2.77, 2.92, 40.95], [-6.72, -8.86, 40.9], [-4.08, -1.01, 40.9], [-8.06, 0.3, 40.85], [-12.72, -0.37, 39.31], [-3.41, 0.96, 39.31], [-4.73, -2.97, 39.31], [-6.07, -6.91, 39.31], [-6.73, -2.32, 37.79], [-5.42, 1.61, 37.74], [-8.04, -6.25, 37.74], [-1.44, 0.3, 37.69], [-6.09, -0.37, 36.15], [-10.03, 0.96, 36.15], [-8.69, -8.2, 36.15], [-2.11, -1.67, 36.15], [-2.77, 2.92, 34.63], [-6.72, -8.86, 34.58], [-4.08, -1.01, 34.58], [-8.06, 0.3, 34.53], [-12.62, -0.4, 33.02], [-3.61, 1.04, 33.02], [-4.7, -2.99, 33.01], [-6.18, -6.87, 32.97], [-6.73, -2.51, 31.44], [-5.57, 1.58, 31.33], [-8.15, -6.37, 31.32], [-1.37, 0.68, 31.71], [-6.04, -0.58, 29.88], [-7.43, -4.46, 29.72], [-8.03, -8.54, 29.74], [-4.74, 3.46, 29.68], [-2.83, 1.78, 28.42], [-3.57, -0.63, 28.64]], "relaxed_positions_A": [[-8.05, -5.01, 7.58], [-10.44, -4.46, 6.87], [-3.81, 0.03, 7.3], [-0.94, 1.81, 7.62], [-5.25, 3.42, 7.43], [-5.69, 7.82, 7.96], [-9.64, -2.3, 8.11], [-4.53, 0.23, 9.77], [-0.58, 0.56, 10.09], [-8.65, -5.49, 10.52], [-4.85, 6.8, 10.68], [-10.28, -2.06, 10.73], [-3.79, 2.4, 11.11], [-7.68, -7.74, 11.43], [-9.46, -5.27, 13.02], [-4.15, 5.51, 13.32], [-12.2, -0.51, 13.69], [-3.07, 1.2, 13.82], [-8.5, -7.56, 13.94], [-8.62, -3.11, 14.31], [-11.23, -2.8, 14.61], [-13.01, -0.33, 16.2], [-9.0, -0.02, 16.5], [-2.5, 4.42, 16.86], [-7.92, -4.34, 16.99], [-4.13, 7.85, 17.12], [-5.55, 1.82, 17.49], [-1.54, 2.13, 17.79], [-3.31, 4.6, 19.38], [-5.92, 4.91, 19.68], [-7.35, -1.11, 20.04], [-4.85, 0.6, 20.17], [-2.35, 2.32, 20.3], [-10.4, -3.71, 20.66], [-5.09, 7.07, 20.96], [-8.15, -0.85, 22.58], [-10.77, -0.57, 22.9], [-4.27, 3.78, 23.03], [-9.63, -4.92, 23.27], [-7.21, -3.21, 23.46], [-0.67, 1.21, 23.83], [-3.26, 1.58, 24.03], [-4.92, 4.15, 25.54], [-9.0, -6.05, 26.27], [-8.94, -1.65, 26.42], [-7.72, 0.29, 27.96], [-4.32, 1.72, 26.46], [-4.02, 6.5, 26.17], [-9.69, -3.84, 27.68], [-6.76, 5.46, 7.58], [-3.81, -4.46, 6.87], [-10.44, 0.03, 7.3], [-7.57, 1.81, 7.62], [-6.55, -7.05, 7.43], [-6.99, -2.65, 7.96], [-3.02, -2.3, 8.11], [-11.16, 0.23, 9.77], [-7.21, 0.56, 10.09], [-7.35, 4.99, 10.52], [-6.14, -3.67, 10.68], [-3.65, -2.06, 10.73], [-10.42, 2.4, 11.11], [-6.39, 2.73, 11.43], [-8.16, 5.2, 13.02], [-5.44, -4.96, 13.32], [-5.57, -0.51, 13.69], [-9.7, 1.2, 13.82], [-7.2, 2.92, 13.94], [-7.33, 7.36, 14.31], [-4.61, -2.8, 14.61], [-6.39, -0.33, 16.2], [-2.37, -0.02, 16.5], [-9.12, 4.42, 16.86], [-6.63, 6.14, 16.99], [-5.42, -2.62, 17.12], [-6.85, -8.65, 17.49], [-8.16, 2.13, 17.79], [-4.61, -5.87, 19.38], [-7.22, -5.56, 19.68], [-6.05, 9.36, 20.04], [-11.47, 0.6, 20.17], [-8.98, 2.32, 20.3], [-3.77, -3.71, 20.66], [-6.39, -3.4, 20.96], [-1.58, -0.92, 22.51], [-4.18, -0.61, 22.86], [-5.63, -6.58, 23.63], [-8.53, 5.61, 23.33], [-6.01, 7.26, 23.4], [-7.35, 1.18, 23.96], [-9.9, 1.53, 24.33], [-6.39, -6.36, 26.21], [-7.51, 4.06, 26.0], [-2.55, -2.11, 26.25], [-0.29, -0.22, 26.38], [-11.02, 1.62, 26.79], [-5.53, -4.34, 27.7], [-6.11, 6.97, 27.67], [-8.43, -3.53, 53.61], [-6.1, -4.34, 53.46], [-9.74, -4.89, 51.8], [-6.56, 5.48, 51.52], [-7.6, 2.83, 51.95], [-8.63, -1.41, 51.93], [-9.5, 3.09, 50.2], [-3.03, -3.48, 50.43], [-10.73, -1.03, 50.4], [-4.13, 5.59, 50.46], [-8.79, 5.05, 48.72], [-7.44, -4.27, 48.8], [-11.43, -2.93, 48.8], [-4.8, 3.61, 48.83], [-5.48, 8.24, 47.27], [-9.43, -3.54, 47.22], [-6.79, 4.31, 47.22], [-5.45, -4.85, 47.17], [-10.1, -5.51, 45.63], [-6.12, 6.29, 45.63], [-7.44, 2.36, 45.63], [-8.78, -1.58, 45.63], [-9.44, 3.01, 44.11], [-2.8, -3.54, 44.06], [-10.75, -0.92, 44.06], [-4.15, 5.62, 44.01], [-8.8, 4.96, 42.46], [-7.42, -4.18, 42.46], [-11.4, -2.88, 42.47], [-4.82, 3.65, 42.47], [-5.48, 8.24, 40.94], [-9.43, -3.54, 40.9], [-6.79, 4.31, 40.9], [-5.45, -4.85, 40.85], [-10.1, -5.51, 39.3], [-6.12, 6.29, 39.3], [-7.44, 2.36, 39.3], [-8.78, -1.58, 39.3], [-9.44, 3.01, 37.78], [-2.8, -3.54, 37.73], [-10.75, -0.92, 37.73], [-4.15, 5.62, 37.69], [-8.8, 4.96, 36.14], [-7.42, -4.18, 36.14], [-11.4, -2.88, 36.14], [-4.82, 3.65, 36.14], [-5.48, 8.24, 34.62], [-9.43, -3.54, 34.57], [-6.79, 4.31, 34.57], [-5.45, -4.85, 34.52], [-10.12, -5.51, 32.97], [-6.1, 6.27, 33.04], [-7.5, 2.39, 32.93], [-8.71, -1.59, 33.0], [-9.57, 3.01, 31.38], [-8.14, 6.79, 31.48], [-10.64, -0.98, 31.4], [-4.21, 5.55, 31.4], [-9.22, 5.06, 29.74], [-9.78, 0.9, 29.76], [-11.02, -3.11, 29.94], [-1.92, -1.52, 30.37], [-5.1, 8.79, 28.88], [-6.94, 4.82, 28.44], [-11.1, 1.71, 53.61], [-8.76, 0.9, 53.46], [-12.41, 0.35, 51.8], [-3.89, 0.25, 51.52], [-4.94, -2.4, 51.95], [-5.97, -6.65, 51.93], [-6.84, -2.14, 50.2], [-5.69, 1.76, 50.43], [-8.06, -6.27, 50.4], [-1.47, 0.35, 50.46], [-6.13, -0.18, 48.72], [-10.11, 0.97, 48.8], [-8.77, -8.16, 48.8], [-2.13, -1.63, 48.83], [-2.82, 3.01, 47.27], [-6.76, -8.77, 47.22], [-4.13, -0.92, 47.22], [-8.11, 0.39, 47.17], [-12.76, -0.28, 45.63], [-3.46, 1.05, 45.63], [-4.78, -2.88, 45.63], [-6.12, -6.82, 45.63], [-6.78, -2.23, 44.11], [-5.47, 1.7, 44.06], [-8.09, -6.16, 44.06], [-1.49, 0.39, 44.01], [-6.14, -0.28, 42.46], [-10.08, 1.05, 42.46], [-8.74, -8.11, 42.47], [-2.16, -1.58, 42.47], [-2.82, 3.01, 40.94], [-6.76, -8.77, 40.9], [-4.13, -0.92, 40.9], [-8.11, 0.39, 40.85], [-12.76, -0.28, 39.3], [-3.46, 1.05, 39.3], [-4.78, -2.88, 39.3], [-6.12, -6.82, 39.3], [-6.78, -2.23, 37.78], [-5.47, 1.7, 37.73], [-8.09, -6.16, 37.73], [-1.49, 0.39, 37.69], [-6.14, -0.28, 36.14], [-10.08, 1.05, 36.14], [-8.74, -8.11, 36.14], [-2.16, -1.58, 36.14], [-2.82, 3.01, 34.62], [-6.76, -8.77, 34.57], [-4.13, -0.92, 34.57], [-8.11, 0.39, 34.52], [-12.67, -0.31, 32.99], [-3.67, 1.14, 32.98], [-4.74, -2.9, 33.02], [-6.24, -6.79, 32.95], [-6.75, -2.39, 31.46], [-5.57, 1.81, 31.29], [-8.26, -6.39, 31.3], [-1.45, 0.66, 31.62], [-5.91, -0.44, 29.96], [-7.23, -4.49, 29.9], [-8.05, -8.58, 29.66], [-4.64, 3.68, 29.59], [-2.86, 1.59, 28.69], [-3.59, -0.75, 28.52]], "largest_force_eV_per_A": 0.078}, "notes_on_the_results": {"warnings": ["CdSnAs₂'s bare levels, and so the dipole, are those of its partly filled plane, and may be far from a real surface's. So may the line-up, where the crystals hardly bond.", "r²SCAN all but closes CdSnAs₂'s gap, so its edges are less sure.", "The joined cell has rearranged, moving an atom of Te in Ga₂Te₅ by 1.8 Å and an atom of As in CdSnAs₂ by 1.5 Å, and another search could end elsewhere.", "The crystals have begun to react or mix, and the values include that. These atoms have lost at least half of their shortest bonds to their own crystal, and are bonded to the other: 1 Te of Ga₂Te₅ (from Ga to Cd).", "Another arrangement ties with the reported one, so its values could have come first.", "The comparison with measurements was made on an earlier build than this pair's runs, and wasn't repeated on theirs.", "The comparison with measurements had no search of the whole zone, and took every spin–orbit shift from r²SCAN, so it doesn't test how the edges of Ga₂Te₅ and CdSnAs₂ are found here."], "why_null": "Values of bare_ionisation_energy_eV, bare_electron_affinity_eV, interface_dipole_eV and other_endings that aren't known to be sound are left out."}, "run_times": ["structure search with the learned potential PET-MAD and D3 (226 atoms): 793 s on 16 vCPUs (AMD EPYC).", "r²SCAN+rVV10 potentials and edges of a bulk crystal in our DFT code, 2 runs (7 to 8 atoms): 7 s each on 16 vCPUs (AMD EPYC, Intel Xeon).", "HSE06 band edges of a bulk crystal in our DFT code, 2 runs (7 to 8 atoms): 8 to 13 s each on 16 vCPUs (AMD EPYC).", "r²SCAN+rVV10 relaxation of a slab in our DFT code, 3 runs (98 to 226 atoms): 184 to 2,501 s each on 16 vCPUs (AMD EPYC).", "r²SCAN+rVV10 single point of a slab in our DFT code, 3 runs (98 to 226 atoms): 105 to 509 s each on 16 vCPUs (AMD EPYC, Intel Xeon).", "structure search with the learned potential PET-MAD and D3 (226 atoms): 554 s on 16 vCPUs (AMD EPYC).", "r²SCAN+rVV10 single point of a slab in our DFT code, 2 runs (226 atoms): 193 to 277 s each on 16 vCPUs (AMD EPYC, Intel Xeon).", "r²SCAN+rVV10 single point of a slab in our DFT code, 3 runs (98 to 128 atoms): 136 to 175 s each on 8 vCPUs (AMD EPYC, Intel Xeon).", "potentials and band edges of a bulk crystal in our DFT code, in r²SCAN+rVV10, 2 runs (7 to 8 atoms): 4 to 5 s each on 16 vCPUs (AMD EPYC).", "r²SCAN+rVV10 relaxation of a slab in our DFT code (226 atoms): 590 s on 32 vCPUs (Intel Xeon).", "r²SCAN+rVV10 relaxation of a slab in our DFT code (128 atoms): 327 s on 16 vCPUs (Intel Xeon).", "HSE06 band edges of Ga₂Te₅, at listed points and over the zone, in our DFT code (7 atoms): 18 s on 16 vCPUs (Intel Xeon).", "HSE06 band edges of Ga₂Te₅ over the zone, without and with spin–orbit coupling, each started from r²SCAN, in our DFT code (7 atoms): 91 s on 16 vCPUs (Intel Xeon).", "HSE06 band edges of CdSnAs₂, at listed points and over the zone, in our DFT code (8 atoms): 20 s on 16 vCPUs (Intel Xeon).", "HSE06 band edges of CdSnAs₂ over the zone, without and with spin–orbit coupling, each started from r²SCAN, in our DFT code (8 atoms): 168 s on 16 vCPUs (Intel Xeon)."]}